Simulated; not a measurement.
{"formula": "Rb2LiAl3H12", "space_group": "R-3m", "property": "Bader charges", "method": {"name": "r²SCAN, with Bader's analysis of the density", "program": "our DFT code", "known_error": "In our tests on over 100 crystals, our DFT code's and VASP's mean charges of an element differed by 0.01 e in the median, and by about 0.3 e at most, in perchlorates, where our DFT code's match a calculation with all the electrons."}, "notes": ["A Bader charge is not an oxidation state: in a salt it's usually smaller, and in an alloy it also counts how the atoms share the space.", "Our own script averages the atoms' charges, and gives any maximum of the density on a bond between two like atoms of a non-metal or metalloid to those atoms.", "The remaining notes are on the crystal's structure and ground state.", "The gap in r²SCAN is typically 20 to 30% too narrow, by our tests."], "values": {"mean_charges_e": {"Rb": 0.85, "Li": 0.89, "Al": 2.36, "H": -0.81}, "mean_basin_volumes_Å3": {"Rb": 27.0, "Li": 3.6, "Al": 4.6, "H": 11.3}}, "structure": {"cell": {"a": 6.598, "c": 16.491}, "sites": [["Rb", "6c", 0, 0, 0.3795], ["Li", "3a", 0, 0, 0], ["Al", "9d", 0.5, 0, 0.5], ["H", "18h", 0.1303, 0.8697, 0.1801], ["H", "18h", 0.1445, 0.8555, 0.934]], "relaxed_in": "r²SCAN", "starting_structure": "a guess, made by putting other elements into another crystal's structure, and relaxing or resizing it with learned potentials"}, "ground_state": {"method": "r²SCAN", "program": "our DFT code", "energy_above_hull_meV_per_atom": 1, "magnetic_order": "none"}, "run_times": {"this_property": ["Our DFT code, r²SCAN single point with Bader charges (18 atoms, 6×6×6 k-mesh): 21 s on 4 vCPUs (Intel Xeon)."]}}